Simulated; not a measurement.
{"formula": "Ti4Mn3Ga", "space_group": "P4/mmm", "property": "magnetocrystalline anisotropy and orbital moments", "method": {"name": "r²SCAN with spin–orbit coupling, in the projected form, by second variation, summed by tetrahedra", "program": "dft", "known_error": "On 20 ferromagnetic metals in our tests, given their measured structures and orders, it had the measured easy direction for 16 and the anisotropy constant within a factor of two for 10, but another order can reverse its sign. r²SCAN has no unique form for spins that can tilt. On 60 random magnets with small cells, in the DFT code but with smearing, older PAW data and coarser k-meshes, the spin–orbit part in its multicollinear form, which we trust less, differed from the projected form's by a median of 21%, and had the other sign for 6. In the projected form, second variation came within 10% of self-consistent runs for 56 of the 58 of those that had both."}, "notes": ["The anisotropy is for 0 K, and includes the dipolar energy. We haven't tested the orbital moments against measurements.", "An element's sites are numbered as they come in the structure.", "The remaining notes are on the crystal's structure and ground state.", "r²SCAN can give a metal moments that are too large, or that the real one lacks, and can choose the wrong order."], "caution": "The crystal's structure or ground state is in some doubt; see the notes after the results.", "values": {"anisotropy_constant_MJ_per_m3": -0.1, "anisotropy_energy_meV_per_magnetic_atom": -0.024, "easy_plane_at_right_angles_to": "c", "direction_is_clear_of_the_k_point_error": true, "spin_magnetisation_T": 0.17, "orbital_moments_μB": {"spins along c": {"Ti1": -0.009, "Ti2": -0.004, "Mn1": 0.009, "Mn2": 0.009}, "spins along a": {"Ti1": -0.009, "Ti2": -0.004, "Mn1": 0.01, "Mn2": 0.006}}}, "structure": {"cell": {"a": 3.045, "c": 12.17}, "sites": [["Ti", "2g", 0, 0, 0.1321], ["Ti", "2g", 0, 0, 0.3631], ["Mn", "1c", 0.5, 0.5, 0], ["Mn", "2h", 0.5, 0.5, 0.2518], ["Ga", "1d", 0.5, 0.5, 0.5]], "relaxed_in": "r²SCAN", "starting_structure": "a guess, made by putting other elements into another crystal's structure, and relaxing or resizing it with learned potentials"}, "ground_state": {"method": "r²SCAN", "program": "dft", "energy_above_hull_meV_per_atom": null, "magnetic_order": "ferrimagnetic", "kind_of_order_is_decided_in_this_method": false}, "notes_on_the_results": {"notes": ["Spin–orbit coupling is added to the collinear state by second variation. In r²SCAN the spin moments within atomic spheres are Ti1 −0.64, Ti2 −0.22, Mn1 2.93, Mn2 0.57 μB. The magnetic atoms are taken to be those of Mn1 and Mn2.", "The spins lie in the plane at right angles to c. Along c they cost 0.0239 meV per magnetic atom more, so K = −0.102 MJ/m³, to within about 0.006 from the k-points and how they are summed.", "In meV per magnetic atom, the energy along a less that along c is made of −0.0079 from spin–orbit coupling in second variation with smearing, −0.0008 from removing the smearing and −0.0152 from the dipolar fields between the atoms (without a sample's shape). Half the change in each element's spin–orbit energy is Ti −0.0001, Mn −0.0070, Ga −0.0004. That splits what two elements cause together equally between them, and would add up to the first part if second order were exact.", "Orbital moments are means over a site's atoms, projected on orthogonalised (Löwdin) atomic orbitals, in second variation, and positive where parallel to the atom's spin.", "The anisotropy field 2|K|/M would be 1.54 T, but no field, magnetic hardness or energy product is given as a value where μ₀M is under 0.2 T.", "The dipolar part is summed over the spin density of the run without spin–orbit coupling. It leaves out each atom's field on itself, taking an atom to be all the points that lie nearest to it. With touching spheres as the atoms, it would be −0.0144 meV per magnetic atom, in place of −0.0152.", "In its projected form, r²SCAN sees the spin density only along the direction that is being tested, so a tilt of the spins away from that direction has no exchange field.", "The finest k-mesh has 3,456 points. The directions' energies are summed on it by tetrahedra, which have no smearing but converge more slowly with the k-mesh. The density, the spin and orbital moments and the elements' shares have a Gaussian smearing of 0.1 eV. The PAW data and the cutoff, of 528 eV, are the defaults of the DFT code.", "The remaining notes are on the crystal's structure and ground state.", "The magnetic order is undecided, since the lowest states are too close to rank with confidence.", "The energy above the hull isn't given."]}, "run_times": {"this_property": ["r²SCAN single point (8 atoms, 432 k-points, spin-polarised): 18 s on 4 vCPUs (Intel Xeon).", "NumPy and SciPy, dipolar sum over the spin density: 3 s on 4 vCPUs (Intel Xeon).", "r²SCAN single point with force-theorem magnetic anisotropy, continued from the converged state (8 atoms, 432 k-points, 3,456-point k-mesh for the non-self-consistent bands, spin-polarised): 2.1 min on 4 vCPUs (Intel Xeon).", "Together these used 9.7 vCPU-minutes."]}}